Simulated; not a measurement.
{"series": "Adsorption of fluorinating gases on Ge(100)-(2×1), with one Cl on each dimer atom", "what_changes": "the gas", "about": "These values are gathered from the members' own records, and the series may have further members that aren't given here. A pair of members is compared in the methods that have both. The methods disagree on it if two put it in opposite orders, each by more than any stated margin, and it's otherwise too close to tell if one is within that margin. Signs are counted likewise. A percentage is null where the mean size is within the margin. Agreement between methods doesn't show that they're right.", "quantities": [{"quantity": "adsorption energy, in eV", "methods_and_checks": ["Plane-wave PAW DFT, with one adsorbate in a periodic slab's cell. A learned potential proposed the poses, r²SCAN+rVV10 relaxed the best, and the other functionals took its lowest structure, which they relaxed again on metals and left as it was elsewhere, so another form may be lower in them. Each value is for the lowest structure found in which the adsorbate stays whole, counted from the clean slab and the free adsorbate, and is negative for binding. A member that reacted in every start, or in effect in its lowest structure, is missing. Reactions weren't searched for and no barrier was calculated, so a member with no remark on a lower product may be only metastable too. Members can also differ in their cell, as each one's coverage shows, and unlike surfaces in their slab's thickness and in how fully they're ended."], "members": [{"member": "HF", "note": "0.8 per nm²; hydrogen-bonded, reaching below the outermost atoms; its class is unchecked against measurements", "r²SCAN+rVV10": -0.45, "rev-vdW-DF2": -0.34, "RPBE-D3": -0.23, "HSE06-D3": -0.32, "ωB97M-V": -0.44}, {"member": "F2", "note": "0.8 per nm²; no bond to the surface; the search also met a lower product of a reaction, at -6.53 eV in r²SCAN+rVV10; its class is unchecked against measurements", "r²SCAN+rVV10": -0.14, "rev-vdW-DF2": -0.13, "RPBE-D3": -0.06, "HSE06-D3": -0.03, "ωB97M-V": -0.05}, {"member": "NF3", "note": "0.8 per nm²; no bond to the surface; the search also met a lower product of a reaction, at -1.43 eV in r²SCAN+rVV10; its class is unchecked against measurements", "r²SCAN+rVV10": -0.17, "rev-vdW-DF2": -0.12, "RPBE-D3": -0.07, "HSE06-D3": -0.11, "ωB97M-V": -0.16}, {"member": "ClF3", "note": "0.8 per nm²; Cl partly bonded to the surface's Cl at 2.71 Å; the search also met a lower product of a reaction, at -7.73 eV in r²SCAN+rVV10; its class is unchecked against measurements", "r²SCAN+rVV10": -0.51, "rev-vdW-DF2": -0.47, "RPBE-D3": -0.22, "HSE06-D3": -0.27, "ωB97M-V": -0.37}, {"member": "XeF2", "note": "0.8 per nm²; no bond to the surface; the search also met a lower product of a reaction, at -5.19 eV in r²SCAN+rVV10; its class is unchecked against measurements", "r²SCAN+rVV10": -0.49, "rev-vdW-DF2": -0.38, "RPBE-D3": -0.25, "HSE06-D3": -0.42, "ωB97M-V": -0.58}], "agreement": {"margin": 0.05, "all methods": {"on_each_member's_sign": {"agree": 4, "disagree": 0, "too_close_to_tell": 1}, "on_each_pair's_order": {"agree": 6, "disagree": 2, "too_close_to_tell": 2}}, "rev-vdW-DF2 against r²SCAN+rVV10": {"on_each_member's_sign": {"agree": 5, "disagree": 0}, "on_each_pair's_order": {"agree": 7, "disagree": 0, "too_close_to_tell": 3}, "mean_difference": 0.064, "mean_absolute_difference_as_percent_of_the_mean_size": 18.2, "mean_absolute_difference_in_changes_between_members_as_percent_of_their_mean_size": 25.5}, "RPBE-D3 against r²SCAN+rVV10": {"on_each_member's_sign": {"agree": 5, "disagree": 0}, "on_each_pair's_order": {"agree": 6, "disagree": 0, "too_close_to_tell": 4}, "mean_difference": 0.186, "mean_absolute_difference_as_percent_of_the_mean_size": 52.8, "mean_absolute_difference_in_changes_between_members_as_percent_of_their_mean_size": 52.8}, "HSE06-D3 against r²SCAN+rVV10": {"on_each_member's_sign": {"agree": 4, "disagree": 0, "too_close_to_tell": 1}, "on_each_pair's_order": {"agree": 6, "disagree": 0, "too_close_to_tell": 4}, "mean_difference": 0.122, "mean_absolute_difference_as_percent_of_the_mean_size": 34.7, "mean_absolute_difference_in_changes_between_members_as_percent_of_their_mean_size": 39.6}, "ωB97M-V against r²SCAN+rVV10": {"on_each_member's_sign": {"agree": 4, "disagree": 0, "too_close_to_tell": 1}, "on_each_pair's_order": {"agree": 6, "disagree": 1, "too_close_to_tell": 3}, "mean_difference": 0.032, "mean_absolute_difference_as_percent_of_the_mean_size": 19.3, "mean_absolute_difference_in_changes_between_members_as_percent_of_their_mean_size": 50.9}}}]}